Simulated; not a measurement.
{"reaction": "MoCl4 + Si2H6 → MoHCl3 + SiH3SiH2Cl", "what": "Exchange of ligands in the gas: Cl on Mo changes places with H on the Si of Si2H6.", "about": "One reaction of two uncharged molecules in the gas. The first is a precursor for atomic layer or chemical vapour deposition, a fragment of one or the product of its earlier exchanges, and the other a co-reactant, etchant, by-product or radical that it may meet. Such reactions run where doses overlap, and are only analogues of those on a surface. The reaction was listed by rule, so the same pair may react faster in another way, and its molecules may never have been made. Each is taken as a monomer, though some, such as BH3 and many of Al's, dimerise. Formulas show which atoms are joined, and no multiple bonds.", "method": {"program": "PySCF 2.15.1, in Gaussian basis sets with density fitting. Elements beyond Kr have scalar-relativistic core potentials, and lighter ones no relativity.", "search": "The learned potential OrbMol-v2 searched each molecule's shapes, conformers and spins. It sought the path from random guesses with the bonds half made, and by drawing the free molecules together, and followed each saddle down on both sides. Isomers of one complex are taken to interconvert freely.", "structures": "The lowest few forms of each molecule and the lowest path's saddles were relaxed in ωB97X-D3(BJ), in def2-TZVP with def2-SVP on C and H. So were that path's intermediates, and the reactants' complex and the deepest one where the potential binds them by over 34 kJ/mol, in one whole spin. That functional also gave the harmonic vibrations (by finite differences), the dipoles, the Mayer bond orders and the Hirshfeld charges, whose free atoms are spherical, spin-restricted Hartree–Fock ones.", "energies": "Single points on those structures in def2-TZVPD, with no counterpoise correction. ωB97M-V is the main method, and each molecule has the spin that is lowest in it. Open shells are unrestricted, and so is a singlet saddle, pair's complex or molecule with a partly filled d shell, where ωB97X-D3(BJ) finds that lower. Those states were tested for stability only in that functional, from which the others start. The d⁰ molecules of Cr, Ru and Os were tested too, unless a doubt says otherwise, but are taken as open shells only where all four functionals prefer that by 8 kJ/mol or more, since exact exchange favours it. Other singlet molecules are restricted and untested. r²SCAN has no exact exchange, and usually puts barriers too low. Spin–orbit coupling is left out, but for the levels of free O, OH and halogen atoms, which are from separate first-order PBE0 runs in our DFT code.", "CCSD(T)": "On restricted Hartree–Fock orbitals with a frozen core, in def2-TZVPP, plus MP2's change on going to def2-QZVPP. It isn't extrapolated to a complete basis. Transition metals' outer s and p shells, and the d shells of Ga to Br and In to I, are correlated in these valence bases with no counterpoise correction, which overbinds their saddles and complexes (by up to 26 kJ/mol, or 39%, in a few tests in MP2).", "thermal_terms": "Ideal gases at 1 bar, of rigid rotors with unscaled harmonic vibrations, each in one conformer. The entropy of modes under about 100 cm⁻¹ is damped by Grimme's formula. All the methods share these terms.", "rates": "Transition-state theory from the free reactants over each saddle, with Eckart's tunnelling. That is in series with their meeting, as hard spheres 5 Å across, and with the products' parting, by detailed balance with such a meeting (or for a single product, with its falling apart at kT/h). They're forward rates, in the limit of high pressure, with any complex in a steady state. An error of 10 kJ/mol changes one eightfold at 300 °C. The shared entropies' error can be tenfold too, and isn't in the spread."}, "known_errors": ["Against measurements on small molecules, ωB97M-V missed three of our five marks. Its reaction enthalpies are off by 7 kJ/mol on average (8%) in 27 cases with no transition metal, which passed, and by 20 (24%) in 14 with one, which missed. Its 16 rates of abstraction are off threefold on average, which passed. Its 12 other rates are off twentyfold, and their changes between like cases by 106%, which missed. The worst are its only two of transition metals: Ti(NMe2)4 with NH3 is ten million times too slow, for no known reason, and Fe(CO)4 with H2, which changes spin, 20,000 times too fast. Its 20 activation energies are off by 7 kJ/mol (42%), which missed. In that order CCSD(T), which lacks that Ti case, is off by 6%, 16%, elevenfold, eightfold and 21%. Four more cases have no calculated rate. Nearly all the rates are of silanes and germanes, and none is of Mo, W, Ru, Rh or Ir, nor of an exchange between centres, a silylation, an addition to an oxo or a transfer of O.", "In 47 random cases with a rate, most of them small, a separate search from other random starts gave one over ten times higher in 1 (2%), by 300,000 times, and over ten times lower in 2.", "DFT refines only the potential's lowest saddle for a stage, unless that fails. "], "molecules": {"MoCl4": {"spin": "triplet", "other_spins_over_it_kJ_mol": {"singlet, as one determinant that mixes spins (⟨S²⟩ is 1.00 in ωB97M-V), so the pure spin's gap can be twice this": {"ωB97M-V": 33.9, "PW6B95-D3(BJ)": 32.3, "PBE0-D3(BJ)": 35.2, "r²SCAN-D4": 42.2}}, "reacting_bonds": ["Mo–Cl 2.22 Å, order 1.12"], "charges_e": ["Mo +0.61"], "dipole_D": 0.01, "symmetry_number": 12}, "Si2H6": {"spin": "singlet", "reacting_bonds": ["Si–H 1.49 Å, order 0.95"], "charges_e": ["Si +0.20"], "dipole_D": 0.0, "symmetry_number": 6}, "MoHCl3": {"spin": "triplet", "other_spins_over_it_kJ_mol": {"singlet, as one determinant that mixes spins (⟨S²⟩ is 1.00 in ωB97M-V), so the pure spin's gap can be twice this": {"ωB97M-V": 38.6, "PW6B95-D3(BJ)": 35.0, "PBE0-D3(BJ)": 37.9, "r²SCAN-D4": 42.8}}, "reacting_bonds": ["Mo–H 1.65 Å, order 0.98"], "charges_e": ["Mo +0.57"], "dipole_D": 0.32, "symmetry_number": 3}, "SiH3SiH2Cl": {"spin": "singlet", "reacting_bonds": ["Si–Cl 2.06 Å, order 1.11"], "charges_e": ["Si +0.25"], "dipole_D": 1.44, "symmetry_number": 1}}, "reaction_enthalpy_at_298_K_kJ_mol": {"ωB97M-V": 12.3, "PW6B95-D3(BJ)": 24.5, "PBE0-D3(BJ)": 21.9, "r²SCAN-D4": 28.1, "CCSD(T)": 17.5, "range": "15.8 kJ/mol, 76% of their mean size", "signs": "agree"}, "of_which_zero_point_kJ_mol": -0.1, "reaction_entropy_at_298_K_J_mol_K": 28.4, "ωB97M-V_reaction_free_energy_at_1_bar_kJ_mol": {"100 °C": 1.6, "200 °C": -1.6, "300 °C": -4.8, "400 °C": -8.0}, "paths": [{"whole_spin": "triplet", "tries": 192, "path": "The lowest found. A lower one may exist.", "stages": [{"saddle_between": "the reactants' complex and the products' complex, by descents in DFT", "imaginary_mode_cm-1": "174i", "enthalpy_over_the_free_reactants_at_298_K_kJ_mol": {"ωB97M-V": 88.7, "PW6B95-D3(BJ)": 81.6, "PBE0-D3(BJ)": 80.2, "r²SCAN-D4": 87.7, "CCSD(T)": 91.0, "range": "10.8 kJ/mol, 13% of their mean size", "signs": "agree"}, "of_which_zero_point_kJ_mol": 5.6, "entropy_at_298_K_J_mol_K": -154.4, "parting": ["Mo–Cl 2.46 Å, order 0.66", "Si–H 1.71 Å, order 0.36"], "forming": ["Mo–H 1.72 Å, order 0.57", "Si–Cl 2.50 Å, order 0.45"], "other_bonds_between_the_two": ["Mo–Si 2.88 Å, order 0.34"], "charge_on_the_first_reactants_atoms_e": -0.04, "spin_on_them": 1.96, "structure_Å": "Mo 0.00 0.00 0.00; Cl 0.71 1.77 1.16; Cl -0.17 -1.11 2.19; Cl 0.63 0.51 -2.11; Cl -2.15 -0.48 -0.39; Si 0.12 -2.85 0.42; H 0.91 -1.45 -0.18; H 0.13 -3.21 -1.04; H 1.40 -3.31 1.00; Si -1.78 -3.77 1.39; H -1.43 -4.08 2.80; H -2.11 -5.03 0.67; H -2.93 -2.84 1.34"}], "lowest_complexes_found": [{"what": "the reactants' complex", "enthalpy_over_the_free_reactants_at_298_K_kJ_mol": {"ωB97M-V": -14.1, "PW6B95-D3(BJ)": -18.1, "PBE0-D3(BJ)": -17.0, "r²SCAN-D4": -9.2, "range": "8.9 kJ/mol, 61% of their mean size", "signs": "agree"}, "entropy_at_298_K_J_mol_K": -142.1, "parting": ["Mo–Cl 2.25 Å, order 1.06", "Si–H 1.51 Å, order 0.68"], "forming": ["Mo–H 1.99 Å, order 0.24", "Si–Cl 3.27 Å, order 0.03"], "other_bonds_between_the_two": ["Mo–Si 3.19 Å, order 0.18"], "charge_on_the_first_reactants_atoms_e": -0.04, "spin_on_them": 1.97}]}], "rates": {"°C": [100, 200, 300, 400], "log10_rate_constant_cm3_per_molecule_and_s": {"ωB97M-V": [-26.9, -24.2, -22.4, -21.1], "PW6B95-D3(BJ)": [-26.0, -23.4, -21.7, -20.5], "PBE0-D3(BJ)": [-25.8, -23.2, -21.6, -20.4], "r²SCAN-D4": [-26.8, -24.1, -22.3, -21.0], "CCSD(T)": [-27.3, -24.4, -22.6, -21.2], "range": [1.5, 1.2, 1.0, 0.8]}, "ωB97M-V_log10_chance_per_collision": [-17.4, -14.7, -13.0, -11.7], "ωB97M-V_limited_at_300_°C_by": "a saddle", "ωB97M-V_tunnelling_factor_at_the_highest_saddle": [1.0, 1.0, 1.0, 1.0]}, "run_times": ["search over shapes, conformers and spins, with the learned potential OrbMol-v2, 4 runs (5 to 8 atoms): 12 to 18 s each on 4 vCPUs (AMD EPYC, Intel Xeon).", "ωB97X-D3(BJ) relaxations and vibrations, and single points in four functionals, in PySCF, 2 runs (5 atoms): 934 to 1,090 s each on 16 vCPUs (AMD EPYC, Intel Xeon).", "ωB97X-D3(BJ) relaxations and vibrations, and single points in four functionals, in PySCF, 2 runs (8 atoms): 60 to 114 s each on 4 vCPUs (AMD EPYC, Intel Xeon).", "search for a reaction's path, with the learned potential OrbMol-v2, 2 runs (13 atoms): 153 to 253 s each on 16 vCPUs (Intel Xeon).", "ωB97X-D3(BJ) saddle search and vibrations, and single points in four functionals, in PySCF (13 atoms): 4,991 s on 8 vCPUs (AMD EPYC).", "ωB97X-D3(BJ) relaxation of a complex, its vibrations, and single points in four functionals, in PySCF (13 atoms): 3,845 s on 8 vCPUs (AMD EPYC).", "CCSD(T) in PySCF, with no result as it passed its time limit: 24,004 s on 32 vCPUs (AMD EPYC).", "CCSD(T) in a triple-zeta basis, and MP2 in that and a quadruple-zeta one, in PySCF (13 atoms): 21,229 s on 60 vCPUs (AMD EPYC).", "CCSD(T) in a triple-zeta basis, and MP2 in that and a quadruple-zeta one, in PySCF (5 atoms): 1,144 s on 16 vCPUs (Intel Xeon).", "CCSD(T) in a triple-zeta basis, and MP2 in that and a quadruple-zeta one, in PySCF, 2 runs (8 atoms): 59 to 179 s each on 4 vCPUs (AMD EPYC).", "CCSD(T) in a triple-zeta basis, and MP2 in that and a quadruple-zeta one, in PySCF (5 atoms): 897 s on 8 vCPUs (Intel Xeon)."]}